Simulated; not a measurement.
{"material": "I4₁md NbAs(001) on I-42d AgGaSe₂(110)", "family": "metals on semiconductors and insulators", "design": {"substrate": "AgGaSe2", "film": "NbAs", "fit": 1}, "method": "One abrupt interface between two stoichiometric slabs in vacuum, at 0 K, with the film strained to the substrate. The bulk runs that line the slabs up are on that build too, but HSE06's edges are from an earlier one, and keep the places that they have there against the middle of r²SCAN+rVV10's gap. Indices are on the axes of each space group's standard setting. Each crystal was relaxed beforehand in r²SCAN+rVV10 in VASP. The learned potential PET-MAD ranked its faces and endings, and with D3 chose the arrangement, and but for magnetic metals and some other magnets set the film's thinning and inner displacements and each slab's far face, which DFT holds as they are. On earlier builds of our DFT code (PAW, 480 eV, dipole correction), r²SCAN+rVV10 first relaxed up to 6 Å on each side of the interface, and the same atoms of each slab alone, for up to three pairs of endings. The reported pair is the one that then had the highest work of separation less the cost of its two cuts, which is the potential's less what the bare slabs gain in DFT. The (001) of NbAs is cut with its metal outermost. Wherever its bare slab's outer plane isn't yet wholly of As, the method starts that slab again with its outer bilayer slid and turned over, so that each Nb lies over an atom of As in the next bilayer, and each As over one of Nb. The film is then joined to the substrate again. PET-MAD, with D3, tries 48 placings of the two relaxed slabs as rigid bodies, and r²SCAN+rVV10 relaxes the best. That cell ends 0.35 J/m² above the first, so the first is reported. In the reported joined cell, NbAs's outer plane is still wholly of Nb. The other bare slab is the search's own, and may not be its lowest. Band edges are those of the unstrained bulk crystals in HSE06, plus any spin–orbit shift, lined up by the atoms' potentials in each slab's middle, and followed to the interface along any field there. The spin–orbit shifts of AgGaSe₂ are from r²SCAN in VASP.", "check_against_measurements": {"summary": "The barriers were compared with published measurements on 249 pairs, whatever face was measured and with a pair's two barriers related by its measured gap, and were 0.45 eV off for electrons and 0.53 for holes (root mean square), with the largest misses on wide gaps. Their differences between two substrates under one metal beat predicting none, though for electrons only narrowly without the gaps of over 5 eV, but those between two metals on one substrate didn't: they were 0.44 eV off against 0.38, though 70% of those measured at 0.2 eV or more had the right sign. The works were compared with those of 62 pairs, mostly from liquid drops on ceramics or glass and then raised by 28% (the median by which the solid metals' calculated surface energies exceed their liquids' measured surface tensions), and were 0.76 J/m² too high on average, most of all on nitrides, SiC and diamond, and their differences were worse than predicting none (1.04 against 0.54 J/m²). The dipole is unchecked. Where two metals' barriers were calculated to differ by 0.65 eV or more, the measured difference was typically a third of that, so a ranking of metals is the calculation's, and may not hold in real contacts. The 25 electron barriers that were calculated at 0.6 eV or less, with 1.5 eV or more for holes, were 0.5 eV too low on average. About a fifth of the library was added after this comparison: most of its magnets, ordered alloys and semimetals, every crystal of over 24 atoms, and those with Pr, Nd or a noble gas. Eleven electron barriers with those metals, seven of them Cr's, were then 0.77 eV off, or 0.43 without Cr on BN, which was 2.2 eV too low. Three more were stopped unfinished.", "properties": {"electron barrier": {"bar": "missed, with an error in a change of substrate of 0.63 eV, against a bar of 0.40 and 1.31 for predicting no change", "least_change_taken_as_resolved": "0.65 eV"}, "hole barrier": {"bar": "missed, with an error in a change of substrate of 0.80 eV, against a bar of 0.40 and 1.71 for predicting no change", "least_change_taken_as_resolved": "0.8 eV"}}, "failed": {"a barrier's change between two metals on one substrate": "an error of 0.44 eV, against a bar of 0.40 and 0.38 for predicting no change", "work of separation": "an error in a change of 1.04 J/m², against a bar of 0.45 and 0.54 for predicting no change"}}, "known_limit": "Against measurements of liquid metals on crystals with a gap, this method's works of separation did worse than predicting no change. They are those of ideal, clean faces, and can be many times the measured ones, above all on diamond, SiC and nitrides. Our DFT code often warns that a k-mesh, which is shifted off Γ, lacks the crystal's symmetry. For 107 bulk crystals with that warning, the HSE06 gaps were within 0.1 eV of VASP's. Its effect on the slabs is untested.", "warnings": ["Nothing tests how far the two crystals would react in time, or whether this interface could be grown. Other faces, endings or oxygen contents can give very different values."], "caution": "Some of these results are doubtful; see the notes after them.", "substrate": {"formula": "AgGaSe2", "space_group": "I-42d", "lattice_lengths_A": [5.982, 5.982, 10.955], "face": "(110)", "cells_in_the_ending": 1, "outer_planes_before_relaxing": "AgGaSe₂, AgGaSe₂ at 2.2 Å", "on_the_relaxed_bare_face": "each element's outermost atom lies at a depth of 0.0 Å for Se, 1.1 Å for Ag and 1.1 Å for Ga", "hse06_gap_eV": 1.39, "r2scan_rvv10_gap_without_spin_orbit_coupling_eV": 0.84, "spin_orbit_coupling_included": true, "bare_ionisation_energy_eV": 5.96, "bare_electron_affinity_eV": 4.57}, "film": {"formula": "NbAs", "space_group": "I4_1md", "lattice_lengths_A": [3.454, 3.454, 11.718], "face": "(001)", "cells_in_the_ending": 1, "outer_planes_before_relaxing": "Nb, As at 1.0 Å, Nb at 2.9 Å", "on_the_relaxed_bare_face": "each element's outermost atom lies at a depth of 0.0 Å for As and 1.0 Å for Nb", "note": "The lattice lengths are the unstrained crystal's, and the bare levels the strained film's.", "bare_work_function_eV": 4.43}, "fit": "8 cells of NbAs(001) on 2 of AgGaSe₂(110), with [100] along [1-11], in 92.7 Å² and 152 atoms; the film is strained by +0.2% and −3.1% in the plane and +1.7% along its normal", "values": {"electron_barrier_eV": -0.03, "hole_barrier_eV": 1.42, "work_of_separation_J_per_m2": 0.64, "shortest_distance_across_A": 2.68, "interface_dipole_eV": -0.1}, "standard_errors": {"electron_barrier_eV": 0.2, "hole_barrier_eV": 0.2, "interface_dipole_eV": 0.2}, "definitions": {"electron_barrier_eV": "The substrate's conduction edge less the Fermi level.", "hole_barrier_eV": "The Fermi level less the substrate's valence edge.", "work_of_separation_J_per_m2": "The energy to part the interface into two relaxed slabs, with the film still strained.", "shortest_distance_across_A": "The shortest distance between an atom of the substrate and one of the film.", "interface_dipole_eV": "How far joining raises the film's levels against the substrate's, from where a common vacuum level puts them.", "standard_errors": "Rough allowances for tied endings, a field in a slab, charge in r²SCAN's bands or a semimetal's gap on the k-mesh. They aren't statistical, and leave out the method's own error."}, "search": ["the learned potential PET-MAD, with D3's dispersion, relaxed 32 placings, and has a work of separation of 2.58 J/m² for this one, against its own bare slabs", "AgGaSe₂ ends, before relaxing and in one cell of its face, in AgGaSe₂, AgGaSe₂ at 2.2 Å", "NbAs ends, before relaxing and in one cell of its face, in Nb, As at 1.0 Å, Nb at 2.9 Å"], "other_endings": [], "bonding": "shortest distance across 2.68 Å (Nb–Se, the film's atom first); contacts within 1.17 times their covalent radii and 0.7 Å of both atoms' shortest: Nb–Se 12.9 per nm² at 2.68–2.96 Å, Nb–Ga 4.3 per nm² at 2.71–2.90 Å, Nb–Ag 8.6 per nm² at 2.86–3.34 Å, As–Ag 2.2 per nm² at 3.04–3.06 Å", "structure": {"cell_A": [[6.92, 0.0, 0.0], [3.42, 13.391, 0.0], [0.0, 0.0, 48.0]], "symbols": "Se Ag Ga Se Se Ag Ga Se Se Ag Ga Se Se Ag Ga Se Se Ag Ga Se Se Ag Ga Se Se Ag Ga Se Se Ag Ga Se Se Ag Ga Se Se Ag Ga Se Se Ag Ga Se Se Ag Ga Se Se Ag Ga Se Se Ag Ga Se Se Ag Ga Se Se Ag Ga Se Se Ag Ga Se Se Ag Ga Se Se Ag Ga Se Se Ag Ga Se Se Ag Ga Se Se Ag Ga Se As Nb As Nb As Nb As Nb As Nb As Nb As Nb As Nb As Nb As Nb As Nb As Nb As Nb As Nb As Nb As Nb As Nb As Nb As Nb As Nb As Nb As Nb As Nb As Nb As Nb As Nb As Nb As Nb As Nb As Nb As Nb As Nb", "substrate_atoms": 88, "positions_from_the_learned_potential_A": [[2.89, 6.03, 7.2], [2.32, 3.78, 8.31], [6.45, 0.19, 8.32], [6.92, 2.49, 7.86], [6.27, 5.83, 9.77], [7.17, 13.24, 9.62], [6.02, 3.42, 9.87], [3.77, 2.53, 10.06], [7.19, 2.64, 11.86], [6.9, 0.01, 12.0], [2.58, 3.34, 11.99], [2.69, 5.75, 12.09], [3.59, 2.41, 13.97], [6.05, 3.35, 14.1], [3.46, 0.0, 14.1], [6.33, 5.96, 14.23], [2.87, 5.96, 16.09], [2.58, 3.35, 16.22], [6.92, 0.0, 16.22], [7.05, 2.41, 16.35], [6.17, 5.76, 18.2], [3.46, 0.0, 18.33], [6.05, 3.35, 18.33], [3.75, 2.61, 18.46], [7.21, 2.61, 20.32], [6.92, 0.0, 20.45], [2.58, 3.35, 20.45], [2.71, 5.76, 20.58], [3.59, 2.41, 22.43], [6.05, 3.35, 22.56], [3.46, 0.0, 22.56], [6.33, 5.96, 22.69], [2.87, 5.91, 24.58], [3.12, 3.31, 24.91], [6.93, 0.12, 24.61], [7.46, 2.48, 24.71], [6.16, 5.72, 26.68], [6.69, 13.04, 26.66], [6.55, 3.31, 26.75], [4.43, 2.2, 26.84], [1.19, 3.1, 28.75], [9.65, 13.19, 28.93], [3.79, 3.15, 28.97], [2.9, 6.48, 29.25], [8.06, 12.72, 7.2], [7.49, 10.48, 8.31], [4.7, 6.89, 8.32], [5.17, 9.19, 7.86], [4.52, 12.53, 9.77], [2.0, 6.54, 9.62], [4.27, 10.12, 9.87], [8.94, 9.23, 10.06], [5.44, 9.34, 11.86], [5.15, 6.71, 12.0], [7.75, 10.03, 11.99], [7.86, 12.45, 12.09], [8.76, 9.1, 13.97], [4.29, 10.04, 14.1], [8.63, 6.7, 14.1], [4.58, 12.66, 14.23], [8.04, 12.66, 16.09], [7.76, 10.04, 16.22], [5.17, 6.7, 16.22], [5.3, 9.1, 16.35], [4.42, 12.45, 18.2], [8.63, 6.7, 18.33], [4.29, 10.04, 18.33], [8.92, 9.31, 18.46], [5.46, 9.31, 20.32], [5.17, 6.7, 20.45], [7.76, 10.04, 20.45], [7.88, 12.45, 20.58], [8.76, 9.1, 22.43], [4.29, 10.04, 22.56], [8.63, 6.7, 22.56], [4.58, 12.66, 22.69], [8.05, 12.7, 24.51], [7.36, 10.16, 24.33], [5.14, 6.69, 24.67], [5.06, 9.1, 24.93], [4.07, 12.51, 26.7], [1.73, 6.75, 26.81], [3.76, 10.09, 26.73], [8.44, 9.39, 26.65], [4.92, 9.73, 28.84], [6.54, 6.93, 28.96], [7.57, 9.65, 28.95], [6.49, 13.07, 29.29], [8.08, 6.42, 40.8], [6.35, 4.75, 39.83], [8.08, 4.75, 37.85], [6.35, 6.43, 36.85], [6.35, 4.72, 34.88], [8.04, 6.43, 33.92], [2.9, 6.38, 32.14], [8.17, 8.0, 31.03], [4.62, 6.42, 40.8], [2.89, 4.75, 39.83], [4.62, 4.75, 37.85], [2.89, 6.43, 36.85], [2.88, 4.73, 34.87], [4.66, 6.42, 33.93], [6.34, 6.39, 31.92], [4.54, 8.0, 30.93], [4.61, 9.77, 40.8], [2.88, 8.1, 39.83], [4.61, 8.1, 37.85], [2.88, 9.77, 36.85], [2.88, 8.11, 34.87], [4.6, 9.78, 33.82], [6.34, 9.74, 31.88], [4.71, 11.53, 30.86], [8.07, 9.77, 40.8], [6.34, 8.1, 39.83], [8.07, 8.1, 37.85], [6.34, 9.77, 36.85], [6.34, 8.13, 34.88], [8.08, 9.78, 33.82], [2.89, 9.83, 31.82], [7.99, 11.56, 30.96], [4.6, 13.12, 40.8], [9.79, 11.44, 39.83], [4.6, 11.45, 37.85], [9.79, 13.12, 36.85], [9.79, 11.42, 34.88], [4.56, 13.12, 33.95], [6.28, 13.12, 32.14], [1.23, 1.33, 30.85], [8.06, 13.12, 40.8], [6.33, 11.44, 39.83], [8.06, 11.45, 37.85], [6.33, 13.12, 36.85], [6.34, 11.43, 34.87], [8.09, 13.13, 33.91], [9.84, 13.11, 31.93], [4.56, 1.27, 30.98], [1.17, 3.08, 40.8], [6.36, 1.4, 39.83], [1.17, 1.4, 37.85], [6.36, 3.08, 36.85], [6.35, 1.44, 34.88], [1.15, 3.08, 33.8], [2.87, 3.07, 31.88], [1.24, 4.83, 30.86], [4.63, 3.08, 40.8], [2.9, 1.4, 39.83], [4.63, 1.4, 37.85], [2.9, 3.08, 36.85], [2.9, 1.42, 34.87], [4.62, 3.08, 33.8], [6.34, 3.08, 31.76], [4.5, 4.83, 30.91]], "relaxed_positions_A": [[2.89, 6.03, 7.2], [2.32, 3.78, 8.31], [6.45, 0.19, 8.32], [6.92, 2.49, 7.86], [6.27, 5.83, 9.77], [7.17, 13.24, 9.62], [6.02, 3.42, 9.87], [3.77, 2.53, 10.06], [7.19, 2.64, 11.86], [6.9, 0.01, 12.0], [2.58, 3.34, 11.99], [2.69, 5.75, 12.09], [3.59, 2.41, 13.97], [6.05, 3.35, 14.1], [3.46, 0.0, 14.1], [6.33, 5.96, 14.23], [2.87, 5.96, 16.09], [2.58, 3.35, 16.22], [6.92, 0.0, 16.22], [7.05, 2.41, 16.35], [6.17, 5.76, 18.2], [3.46, 0.0, 18.33], [6.05, 3.35, 18.33], [3.75, 2.61, 18.46], [7.21, 2.61, 20.32], [6.92, 0.0, 20.45], [2.58, 3.35, 20.45], [2.71, 5.76, 20.58], [3.59, 2.41, 22.43], [6.05, 3.35, 22.56], [3.46, 0.0, 22.56], [6.33, 5.96, 22.69], [2.9, 5.88, 24.56], [3.16, 3.28, 24.95], [6.95, 0.13, 24.62], [7.48, 2.48, 24.69], [6.22, 5.73, 26.66], [6.71, 12.95, 26.68], [6.6, 3.33, 26.77], [4.5, 2.18, 26.86], [1.2, 3.1, 28.79], [9.72, 13.2, 28.96], [3.81, 3.16, 28.93], [2.89, 6.44, 29.26], [8.06, 12.72, 7.2], [7.49, 10.48, 8.31], [4.7, 6.89, 8.32], [5.17, 9.19, 7.86], [4.52, 12.53, 9.77], [2.0, 6.54, 9.62], [4.27, 10.12, 9.87], [8.94, 9.23, 10.06], [5.44, 9.34, 11.86], [5.15, 6.71, 12.0], [7.75, 10.03, 11.99], [7.86, 12.45, 12.09], [8.76, 9.1, 13.97], [4.29, 10.04, 14.1], [8.63, 6.7, 14.1], [4.58, 12.66, 14.23], [8.04, 12.66, 16.09], [7.76, 10.04, 16.22], [5.17, 6.7, 16.22], [5.3, 9.1, 16.35], [4.42, 12.45, 18.2], [8.63, 6.7, 18.33], [4.29, 10.04, 18.33], [8.92, 9.31, 18.46], [5.46, 9.31, 20.32], [5.17, 6.7, 20.45], [7.76, 10.04, 20.45], [7.88, 12.45, 20.58], [8.76, 9.1, 22.43], [4.29, 10.04, 22.56], [8.63, 6.7, 22.56], [4.58, 12.66, 22.69], [8.07, 12.71, 24.5], [7.39, 10.15, 24.38], [5.16, 6.7, 24.69], [5.06, 9.1, 24.92], [4.09, 12.51, 26.68], [1.81, 6.72, 26.82], [3.77, 10.09, 26.74], [8.44, 9.36, 26.71], [4.88, 9.78, 28.88], [6.45, 6.84, 29.01], [7.5, 9.67, 28.97], [6.52, 13.08, 29.3], [8.04, 6.44, 40.87], [6.32, 4.76, 39.9], [8.05, 4.77, 37.91], [6.31, 6.44, 36.92], [6.32, 4.73, 34.92], [8.01, 6.44, 33.98], [2.87, 6.38, 32.16], [8.11, 7.98, 31.03], [4.58, 6.44, 40.87], [2.86, 4.76, 39.9], [4.59, 4.77, 37.91], [2.85, 6.44, 36.92], [2.85, 4.74, 34.93], [4.6, 6.43, 34.0], [6.29, 6.43, 32.01], [4.52, 7.97, 30.91], [4.57, 9.79, 40.87], [2.85, 8.11, 39.9], [4.58, 8.11, 37.91], [2.84, 9.79, 36.92], [2.85, 8.14, 34.92], [4.57, 9.8, 33.83], [6.31, 9.76, 31.87], [4.63, 11.62, 30.87], [8.03, 9.79, 40.87], [6.31, 8.11, 39.9], [8.04, 8.11, 37.91], [6.3, 9.79, 36.92], [6.31, 8.15, 34.93], [8.04, 9.79, 33.83], [2.86, 9.82, 31.82], [7.99, 11.58, 30.97], [4.56, 13.13, 40.87], [9.76, 11.46, 39.9], [4.57, 11.46, 37.91], [9.75, 13.14, 36.92], [9.75, 11.43, 34.93], [4.54, 13.14, 34.01], [6.26, 13.13, 32.16], [1.16, 1.28, 30.88], [8.02, 13.13, 40.87], [6.3, 11.46, 39.9], [8.03, 11.46, 37.91], [6.29, 13.14, 36.92], [6.3, 11.44, 34.93], [8.04, 13.14, 33.97], [9.77, 13.12, 32.02], [4.55, 1.29, 31.02], [1.13, 3.09, 40.87], [6.33, 1.42, 39.9], [1.14, 1.42, 37.91], [6.32, 3.09, 36.92], [6.32, 1.46, 34.92], [1.11, 3.1, 33.82], [2.83, 3.1, 31.85], [1.15, 4.94, 30.87], [4.59, 3.09, 40.87], [2.87, 1.42, 39.9], [4.6, 1.42, 37.91], [2.86, 3.09, 36.92], [2.87, 1.45, 34.92], [4.59, 3.1, 33.81], [6.31, 3.1, 31.78], [4.53, 4.88, 30.9]], "largest_force_eV_per_A": 0.06}, "notes_on_the_results": {"warnings": ["The Fermi level has reached r²SCAN's own conduction band, whose carriers hold it back, so the barriers are less sure. The edges are read just behind the relaxed atoms.", "A negative barrier's size isn't reliable, since the edges were corrected after the charge had settled, and the k-mesh misses the band's extremum. It means that there is little or no barrier, and that the other is about the gap.", "The joined cell has rearranged, moving an atom of Se in AgGaSe₂ by 1.5 Å, and another search could end elsewhere.", "The crystals have begun to react or mix, and the values include that. These atoms have lost at least half of their shortest bonds to their own crystal, and are bonded to the other: 2 Se of AgGaSe₂ (from Ag to Nb).", "Alone, the slab of NbAs has rearranged, moving an atom of Nb by 2.1 Å. Its bare levels are that slab's, and the work is measured against it.", "The new slab is one more start, and not a search of the face's reconstructions, and the second joined cell is one more placing. A lower joined cell would have a higher work, and could have another line-up and dipole. The comparison with measurements had each search's own bare slabs and joined cell, so it doesn't test a work that is found this way."]}, "run_times": ["structure search with the learned potential PET-MAD and D3 (152 atoms): 278 s on 16 vCPUs (AMD EPYC).", "r²SCAN+rVV10 potentials and edges of a bulk crystal in our DFT code (8 atoms): 7 s on 16 vCPUs (Intel Xeon).", "HSE06 band edges of a bulk crystal in our DFT code (8 atoms): 15 s on 16 vCPUs (AMD EPYC).", "r²SCAN+rVV10 relaxation of a slab in our DFT code, 3 runs (64 to 152 atoms): 130 to 775 s each on 16 vCPUs (AMD EPYC).", "r²SCAN+rVV10 single point of a slab in our DFT code (152 atoms): 470 s on 60 vCPUs (Intel Xeon).", "r²SCAN+rVV10 single point of a slab in our DFT code, 2 runs (64 to 88 atoms): 99 to 364 s each on 16 vCPUs (AMD EPYC, Intel Xeon).", "r²SCAN+rVV10 single point of a slab in our DFT code, 2 runs (152 atoms): 332 to 488 s each on 32 vCPUs (AMD EPYC).", "r²SCAN+rVV10 single point of a slab in our DFT code, 3 runs (64 to 88 atoms): 137 to 281 s each on 16 vCPUs (AMD EPYC, Intel Xeon).", "potentials and band edges of a bulk crystal in our DFT code, in r²SCAN+rVV10 (8 atoms): 12 s on 16 vCPUs (Intel Xeon).", "r²SCAN+rVV10 relaxation of a slab in our DFT code (64 atoms): 84 s on 16 vCPUs (AMD EPYC).", "search of a film's placings with the learned potential PET-MAD and D3 (152 atoms): 79 s on 16 vCPUs (Intel Xeon).", "r²SCAN+rVV10 relaxation of a slab in our DFT code (152 atoms): 237 s on 32 vCPUs (AMD EPYC).", "HSE06 band edges of AgGaSe₂, at listed points and over the zone, in our DFT code (8 atoms): 19 s on 16 vCPUs (AMD EPYC)."]}